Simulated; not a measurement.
{"series": "Ordered monolayers: R–OH → RO* + H*; bare rutile TiO₂(110); 2.61 molecules per nm²", "what_changes": "the tail", "about": "These values are gathered from the members' own records, and the series may have further members that aren't given here. A pair of members is compared in the methods that have both. The methods disagree on it if two put it in opposite orders, each by more than any stated margin, and it's otherwise too close to tell if one is within that margin. Signs are counted likewise. A percentage is null where the mean size is within the margin. Agreement between methods doesn't show that they're right.", "quantities": [{"quantity": "the energy of the equation, per molecule, in eV", "methods_and_checks": ["Plane-wave PAW DFT in VASP 6.6.1, at 0 K with no vibrations. rev-vdW-DF2 relaxed the structures, and r²SCAN+rVV10, optB88-vdW and BEEF-vdW are single points on those. These calculations missed our marks against measured monolayers, as their changes of work function are off by 69 to 87%, mostly too negative, and their energies are unchecked. A second, harder search of 55 random layers found a packing over 0.1 eV lower for 3 of them, by up to 0.3 eV (16%). It moved their changes of work function, which depend strongly on the packing, by about 0.14 eV (12%) on average, and by up to 1.6 eV."], "members": [{"member": "R = butyl", "rev-vdW-DF2": -1.45, "r²SCAN+rVV10": -1.61, "optB88-vdW": -1.66}, {"member": "R = phenyl", "rev-vdW-DF2": -1.47, "r²SCAN+rVV10": -1.66, "optB88-vdW": -1.68}, {"member": "R = octyl", "rev-vdW-DF2": -1.68, "r²SCAN+rVV10": -1.82, "optB88-vdW": -2.03, "BEEF-vdW": -1.23}, {"member": "R = 1H,1H,2H,2H-perfluorodecyl", "rev-vdW-DF2": -1.78, "r²SCAN+rVV10": -2.07, "optB88-vdW": -2.33, "BEEF-vdW": -1.66}, {"member": "R = dodecyl", "rev-vdW-DF2": -2.02, "r²SCAN+rVV10": -2.18, "optB88-vdW": -2.51, "BEEF-vdW": -1.53}, {"member": "R = octadecyl", "rev-vdW-DF2": -2.55, "r²SCAN+rVV10": -2.71, "optB88-vdW": -3.24, "BEEF-vdW": -1.99}]}, {"quantity": "the change of work function, in eV", "methods_and_checks": ["Plane-wave PAW DFT in VASP 6.6.1, at 0 K with no vibrations. rev-vdW-DF2 relaxed the structures, and r²SCAN+rVV10, optB88-vdW and BEEF-vdW are single points on those. These calculations missed our marks against measured monolayers, as their changes of work function are off by 69 to 87%, mostly too negative, and their energies are unchecked. A second, harder search of 55 random layers found a packing over 0.1 eV lower for 3 of them, by up to 0.3 eV (16%). It moved their changes of work function, which depend strongly on the packing, by about 0.14 eV (12%) on average, and by up to 1.6 eV."], "members": [{"member": "R = butyl", "rev-vdW-DF2": -1.43, "r²SCAN+rVV10": -1.42, "optB88-vdW": -1.43, "BEEF-vdW": -1.35}, {"member": "R = phenyl", "rev-vdW-DF2": -1.11, "r²SCAN+rVV10": -1.07, "optB88-vdW": -1.11, "BEEF-vdW": -1.03}, {"member": "R = octyl", "rev-vdW-DF2": -1.35, "r²SCAN+rVV10": -1.33, "optB88-vdW": -1.34, "BEEF-vdW": -1.28}, {"member": "R = 1H,1H,2H,2H-perfluorodecyl", "rev-vdW-DF2": -0.5, "r²SCAN+rVV10": -0.47, "optB88-vdW": -0.49, "BEEF-vdW": -0.41}, {"member": "R = dodecyl", "rev-vdW-DF2": -1.29, "r²SCAN+rVV10": -1.28, "optB88-vdW": -1.28, "BEEF-vdW": -1.22}, {"member": "R = octadecyl", "rev-vdW-DF2": -1.3, "r²SCAN+rVV10": -1.29, "optB88-vdW": -1.3, "BEEF-vdW": -1.23}], "agreement": {"margin": 0.3, "all methods": {"on_each_member's_sign": {"agree": 6, "disagree": 0}, "on_each_pair's_order": {"agree": 6, "disagree": 0, "too_close_to_tell": 9}}, "r²SCAN+rVV10 against rev-vdW-DF2": {"on_each_member's_sign": {"agree": 6, "disagree": 0}, "on_each_pair's_order": {"agree": 6, "disagree": 0, "too_close_to_tell": 9}, "mean_difference": 0.02, "mean_absolute_difference_as_percent_of_the_mean_size": 1.7, "mean_absolute_difference_in_changes_between_members_as_percent_of_their_mean_size": 4.1}, "optB88-vdW against rev-vdW-DF2": {"on_each_member's_sign": {"agree": 6, "disagree": 0}, "on_each_pair's_order": {"agree": 6, "disagree": 0, "too_close_to_tell": 9}, "mean_difference": 0.005, "mean_absolute_difference_as_percent_of_the_mean_size": 0.4, "mean_absolute_difference_in_changes_between_members_as_percent_of_their_mean_size": 1.7}, "BEEF-vdW against rev-vdW-DF2": {"on_each_member's_sign": {"agree": 6, "disagree": 0}, "on_each_pair's_order": {"agree": 6, "disagree": 0, "too_close_to_tell": 9}, "mean_difference": 0.0767, "mean_absolute_difference_as_percent_of_the_mean_size": 6.6, "mean_absolute_difference_in_changes_between_members_as_percent_of_their_mean_size": 2.6}}}]}